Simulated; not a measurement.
{"formula": "FrBe2(BO3)F2", "space_group": "R32", "property": "orbital make-up of the electronic states", "method": {"name": "r²SCAN, with Löwdin's projections of the states", "program": "our DFT code", "known_error": "In our tests on 61 crystals, our DFT code and VASP agreed within 0.05 eV on a centre and 1 point on a share nine times in ten, but another choice of orbitals often changes a share by 10 to 60% of itself, and typically moves a centre by 0.1 eV, or by 0.3 for an early metal's d and 0.7 for a metal's p."}, "notes": ["Our DFT code projects the states on free atoms' orbitals, made orthogonal by Löwdin's method, and our own script averages over energy, so counts and shares are approximate.", "A shell's centre is the mean energy of the middle 80% of its filled states, over all its element's atoms, and its marks are the means around their 10% and 90% points. Its count includes its share of the bonds, so a formally empty shell has one too.", "What a shell has below the lowest energy that is counted, as in the 2s bands of N, O and F, is left out, so its count can be short.", "Energies are from the valence-band top, and states are counted down to −12 eV. A shell may have gaps between its marks, so its centre is a mean and needn't be a level. Weight in a distant band can pull a mark far out, and the centre too.", "The shares of the highest filled and the lowest empty state are means over any states that are degenerate with them. Those within 0.3 eV can differ, since a flatter band nearby can outweigh that state.", "The values leave out spin–orbit coupling.", "The remaining notes are on the crystal's structure and ground state.", "Nearly all the compounds of Fr from which the hull is built are copies of like elements' compounds, so a missing competing phase is likelier than usual.", "The gap in r²SCAN is typically 20 to 30% too narrow, by our tests."], "caution": "Some of these results are doubtful; see the notes after them.", "values": {"filled_shells": {"B 2p": {"electrons_per_atom": 1.1, "centre_eV": -3.94, "lower_mark_eV": -5.6, "upper_mark_eV": -1.5}, "O 2p": {"electrons_per_atom": 5.0, "centre_eV": -2.57, "lower_mark_eV": -5.8, "upper_mark_eV": -0.3}, "F 2p": {"electrons_per_atom": 5.7, "centre_eV": -1.93, "lower_mark_eV": -3.9, "upper_mark_eV": -0.7}}, "shares_within_0.3_eV_of_the_valence_band_top_percent": {"O 2p": 79, "F 2p": 18, "the rest": 2}, "shares_within_0.3_eV_of_the_conduction_band_bottom_percent": {"F 2p": 1, "O 2p": 1, "the rest": 98}, "shares_of_the_highest_filled_state_percent": {"O 2p": 90, "F 2p": 8, "the rest": 2}, "shares_of_the_lowest_empty_state_percent": {"the rest": 99}}, "structure": {"cell": {"a": 4.464, "c": 22.026}, "sites": [["Fr", "3a", 0, 0, 0], ["Be", "6c", 0, 0, 0.1915], ["B", "3b", 0, 0, 0.5], ["O", "9e", 0.6923, 0, 0.5], ["F", "6c", 0, 0, 0.2612]], "relaxed_in": "r²SCAN", "starting_structure": "a guess, made by putting other elements into another crystal's structure, with its cell estimated from like compounds, by learned potentials and a fit to DFT's volumes"}, "ground_state": {"method": "r²SCAN", "program": "our DFT code", "energy_above_hull_meV_per_atom": 0, "magnetic_order": "none"}, "notes_on_the_results": {"notes": ["The rest of the states lies in shells that aren't named, such as most elements' outer s, or in no orbital, as between the atoms. At the conduction-band bottom it is so large that the named shells are a poor description. Most metals' empty p shells aren't projected on, so their neighbours' counts and shares take in part of that weight."]}, "run_times": {"this_property": ["Our DFT code, r²SCAN single point with density of states (9 atoms, 7×7×7 k-mesh, 15×15×15 k-mesh for the density of states): 42 s on 16 vCPUs (Intel Xeon)."]}}